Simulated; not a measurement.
{"material": "Pm-3m NdZn(100) on P-1 Mg₂V₂O₇(001)", "family": "metals on semiconductors and insulators", "design": {"substrate": "Mg2V2O7", "film": "NdZn", "fit": 1}, "method": "One abrupt interface between two stoichiometric slabs in vacuum, at 0 K, with the film strained to the substrate. Indices are on the axes of each space group's standard setting. Each crystal was relaxed beforehand in r²SCAN+rVV10 in VASP. The learned potential PET-MAD ranked its faces and endings, and with D3 chose the arrangement, and but for magnetic metals and some other magnets set the film's thinning and inner displacements and each slab's far face, which DFT holds as they are. r²SCAN+rVV10 in our DFT code (PAW, 480 eV, dipole correction) relaxed up to 6 Å on each side of the interface, and the same atoms of each slab alone, for up to three pairs of endings. The values are those of the pair with the highest work of separation less the cost of its two cuts, which is the potential's less what the bare slabs gain in DFT. Band edges are those of the unstrained bulk crystals in HSE06, plus any spin–orbit shift from r²SCAN in VASP, lined up by the atoms' potentials in each slab's middle, and followed to the interface along any field there.", "check_against_measurements": {"summary": "The barriers were compared with published measurements on 249 pairs, whatever face was measured and with a pair's two barriers related by its measured gap, and were 0.45 eV off for electrons and 0.53 for holes (root mean square), with the largest misses on wide gaps. Their differences between two substrates under one metal beat predicting none, though for electrons only narrowly without the gaps of over 5 eV, but those between two metals on one substrate didn't: they were 0.44 eV off against 0.38, though 70% of those measured at 0.2 eV or more had the right sign. The works were compared with those of 62 pairs, mostly from liquid drops on ceramics or glass and then raised by 28% (the median by which the solid metals' calculated surface energies exceed their liquids' measured surface tensions), and were 0.76 J/m² too high on average, most of all on nitrides, SiC and diamond, and their differences were worse than predicting none (1.04 against 0.54 J/m²). The dipole is unchecked. Where two metals' barriers were calculated to differ by 0.65 eV or more, the measured difference was typically a third of that, so a ranking of metals is the calculation's, and may not hold in real contacts. The 25 electron barriers that were calculated at 0.6 eV or less, with 1.5 eV or more for holes, were 0.5 eV too low on average. About a fifth of the library was added after this comparison: most of its magnets, ordered alloys and semimetals, every crystal of over 24 atoms, and those with Pr, Nd or a noble gas. Eleven electron barriers with those metals, seven of them Cr's, were then 0.77 eV off, or 0.43 without Cr on BN, which was 2.2 eV too low. Three more were stopped unfinished.", "properties": {"electron barrier": {"bar": "missed, with an error in a change of substrate of 0.63 eV, against a bar of 0.40 and 1.31 for predicting no change", "least_change_taken_as_resolved": "0.65 eV"}, "hole barrier": {"bar": "missed, with an error in a change of substrate of 0.80 eV, against a bar of 0.40 and 1.71 for predicting no change", "least_change_taken_as_resolved": "0.8 eV"}}, "failed": {"a barrier's change between two metals on one substrate": "an error of 0.44 eV, against a bar of 0.40 and 0.38 for predicting no change", "work of separation": "an error in a change of 1.04 J/m², against a bar of 0.45 and 0.54 for predicting no change"}}, "known_limit": "Against measurements of liquid metals on crystals with a gap, this method's works of separation did worse than predicting no change. They are those of ideal, clean faces, and can be many times the measured ones, above all on diamond, SiC and nitrides.", "warnings": ["The 4f electrons of Nd are held in the core, as for a trivalent atom, by pslibrary's PAW files with an added f projector that was set by agreement with VASP.", "Nothing tests how far the two crystals would react in time, or whether this interface could be grown. Other faces, endings or oxygen contents can give very different values."], "caution": "Some of these results are doubtful; see the notes after them.", "substrate": {"formula": "Mg2V2O7", "space_group": "P-1", "lattice_lengths_A": [4.923, 5.367, 10.513], "face": "(001)", "cells_in_the_ending": 1, "outer_planes_before_relaxing": "O₂, Mg at 0.4 Å, V at 0.9 Å, O₂ at 1.8 Å", "on_the_relaxed_bare_face": "each element's outermost atom lies at a depth of 0.0 Å for O, 0.6 Å for Mg and 1.0 Å for V", "hse06_gap_eV": 4.22, "r2scan_rvv10_gap_without_spin_orbit_coupling_eV": 3.02, "spin_orbit_coupling_included": false, "bare_ionisation_energy_eV": 8.21, "bare_electron_affinity_eV": 3.99}, "film": {"formula": "NdZn", "space_group": "Pm-3m", "lattice_lengths_A": [3.652, 3.652, 3.652], "face": "(100)", "cells_in_the_ending": 1, "outer_planes_before_relaxing": "Nd, Zn at 1.8 Å", "on_the_relaxed_bare_face": "each element's outermost atom lies at a depth of 0.0 Å for Nd and 1.7 Å for Zn", "note": "The lattice lengths are the unstrained crystal's, and the bare levels the strained film's.", "bare_work_function_eV": 3.1}, "fit": "6 cells of NdZn(100) on 3 of Mg₂V₂O₇(001), with [01-2] along [1-10], in 78.4 Å² and 180 atoms; the film is strained by +2.7% and −4.6% in the plane and +1.6% along its normal", "values": {"electron_barrier_eV": 0.31, "hole_barrier_eV": 3.91, "work_of_separation_J_per_m2": 2.58, "shortest_distance_across_A": 2.23, "interface_dipole_eV": -1.2}, "standard_errors": {"electron_barrier_eV": 0.2, "hole_barrier_eV": 0.2, "interface_dipole_eV": 0.2}, "definitions": {"electron_barrier_eV": "The substrate's conduction edge less the Fermi level.", "hole_barrier_eV": "The Fermi level less the substrate's valence edge.", "work_of_separation_J_per_m2": "The energy to part the interface into two relaxed slabs, with the film still strained.", "shortest_distance_across_A": "The shortest distance between an atom of the substrate and one of the film.", "interface_dipole_eV": "How far joining raises the film's levels against the substrate's, from where a common vacuum level puts them.", "standard_errors": "Rough allowances for tied endings, a field in a slab, charge in r²SCAN's bands or a semimetal's gap on the k-mesh. They aren't statistical, and leave out the method's own error."}, "search": ["the learned potential PET-MAD, with D3's dispersion, relaxed 32 placings of 2 pairs of endings, and has a work of separation of 2.76 J/m² for this one", "Mg₂V₂O₇ ends, before relaxing and in one cell of its face, in O₂, Mg at 0.4 Å, V at 0.9 Å, O₂ at 1.8 Å", "NdZn ends, before relaxing and in one cell of its face, in Nd, Zn at 1.8 Å", "the potential has no spin, and was given La in place of Nd"], "other_endings": [], "bonding": "shortest distance across 2.23 Å (Nd–O, the film's atom first); contacts within 1.17 times their covalent radii and 0.7 Å of both atoms' shortest: Nd–O 25.5 per nm² at 2.23–2.69 Å, Nd–V 1.3 per nm² at 2.93 Å", "structure": {"cell_A": [[-5.707, 5.309, 0.0], [-9.062, -5.309, 0.0], [0.0, 0.0, 48.0]], "symbols": "O O Mg V O O O V Mg O O O O Mg V O O O V Mg O O O O Mg V O O O V Mg O O O O Mg V O O O V Mg O O O O Mg V O O O V Mg O O O O Mg V O O O V Mg O O O O Mg V O O O V Mg O O O O Mg V O O O V Mg O O O O Mg V O O O V Mg O O O O Mg V O O O V Mg O O O O Mg V O O O V Mg O O O O Mg V O O O V Mg O O Zn Nd Zn Nd Zn Nd Zn Nd Zn Nd Zn Nd Zn Nd Zn Nd Zn Nd Zn Nd Zn Nd Zn Nd Zn Nd Zn Nd Zn Nd Zn Nd Zn Nd Zn Nd Zn Nd Zn Nd Zn Nd Zn Nd Zn Nd Zn Nd", "substrate_atoms": 132, "positions_from_the_learned_potential_A": [[-7.21, 3.11, 6.99], [-8.87, 0.85, 7.26], [-5.82, 4.48, 7.57], [-8.3, 2.27, 7.95], [-3.86, -2.05, 8.53], [-1.26, -0.16, 8.94], [-7.61, 2.03, 9.61], [-6.64, 0.67, 10.26], [-9.11, 3.04, 10.75], [-5.25, 1.28, 11.04], [-2.66, -0.41, 11.19], [-5.66, 3.85, 12.03], [-7.93, 2.14, 12.28], [-9.0, 0.38, 12.49], [-6.58, 2.86, 13.05], [-5.53, 1.56, 13.74], [-7.08, 3.76, 14.32], [-3.75, -0.05, 14.5], [-9.76, 1.02, 15.3], [-2.58, -1.07, 15.81], [-8.97, 2.35, 15.98], [-6.27, 0.57, 16.23], [-3.9, -0.06, 17.07], [-6.9, 3.48, 17.32], [-7.59, 1.58, 17.49], [-6.12, 4.8, 18.0], [-6.41, 0.57, 18.8], [-8.8, 2.06, 18.97], [-4.64, -1.04, 19.55], [-9.3, 2.97, 20.25], [-6.09, 0.13, 20.81], [-8.03, 3.78, 21.19], [-5.38, 1.97, 21.26], [-7.46, 0.68, 22.69], [-5.67, 4.55, 22.54], [-6.81, 2.71, 22.53], [-3.35, -0.42, 23.04], [-8.34, 3.38, 23.81], [-9.79, 0.45, 24.77], [-5.96, 2.28, 24.39], [-7.16, 3.16, 25.51], [-5.96, 0.24, 23.93], [-0.95, -0.49, 25.83], [-9.09, 3.23, 26.28], [-11.35, -2.2, 6.99], [-3.95, 0.85, 7.26], [-9.95, -0.83, 7.57], [-3.37, 2.27, 7.95], [-4.64, 3.26, 8.53], [-11.11, -0.16, 8.94], [-2.68, 2.03, 9.61], [-1.72, 0.67, 10.26], [-4.19, 3.04, 10.75], [-9.39, -4.02, 11.04], [-12.51, -0.41, 11.19], [-9.8, -1.46, 12.03], [-3.01, 2.14, 12.28], [-4.08, 0.38, 12.49], [-10.72, -2.45, 13.05], [-9.67, -3.75, 13.74], [-11.22, -1.55, 14.32], [-13.6, -0.05, 14.5], [-4.84, 1.02, 15.3], [-12.42, -1.07, 15.81], [-4.05, 2.35, 15.98], [-1.34, 0.57, 16.23], [-13.75, -0.06, 17.07], [-11.04, -1.83, 17.32], [-2.67, 1.58, 17.49], [-10.26, -0.51, 18.0], [-1.49, 0.57, 18.8], [-3.87, 2.06, 18.97], [-5.42, 4.26, 19.55], [-4.37, 2.97, 20.25], [-1.17, 0.13, 20.81], [-12.09, -1.69, 21.07], [-9.44, -3.36, 21.24], [-2.16, 0.84, 22.68], [-9.78, -0.68, 22.18], [-10.84, -2.39, 22.47], [-13.27, -0.25, 23.25], [-12.42, -1.62, 23.94], [-4.03, 0.46, 24.39], [-2.34, 1.83, 25.8], [-4.32, 2.2, 25.38], [-10.11, -4.3, 24.41], [-13.07, -1.57, 26.57], [-4.93, 0.79, 26.77], [-6.43, -2.2, 6.99], [-8.09, -4.46, 7.26], [-5.03, -0.83, 7.57], [-7.51, -3.04, 7.95], [-8.78, -2.05, 8.53], [-6.18, -0.16, 8.94], [-6.82, -3.28, 9.61], [-11.57, 0.67, 10.26], [-8.32, -2.27, 10.75], [-10.18, 1.28, 11.04], [-7.59, -0.41, 11.19], [-4.88, -1.46, 12.03], [-7.15, -3.16, 12.28], [-13.93, 0.38, 12.49], [-5.8, -2.45, 13.05], [-10.45, 1.56, 13.74], [-6.29, -1.55, 14.32], [-8.68, -0.05, 14.5], [-8.97, -4.29, 15.3], [-7.5, -1.07, 15.81], [-8.19, -2.96, 15.98], [-11.19, 0.57, 16.23], [-8.82, -0.06, 17.07], [-6.12, -1.83, 17.32], [-6.81, -3.73, 17.49], [-5.33, -0.51, 18.0], [-11.34, 0.57, 18.8], [-8.01, -3.25, 18.97], [-9.56, -1.04, 19.55], [-8.51, -2.34, 20.25], [-11.01, 0.13, 20.81], [-7.14, -1.63, 21.01], [-10.18, 1.94, 21.26], [-12.39, 0.77, 22.19], [-4.93, -0.72, 22.3], [-6.0, -2.61, 22.21], [-8.71, -0.38, 23.51], [-9.59, -2.34, 24.12], [-8.03, -4.45, 24.57], [-6.0, -2.47, 24.17], [-7.73, -2.24, 24.66], [-9.88, 2.36, 24.67], [-7.27, -0.44, 25.23], [-8.34, -2.44, 26.49], [-12.3, -2.06, 41.01], [-10.03, -0.73, 39.23], [-12.3, -2.05, 37.3], [-10.03, -0.72, 35.36], [-12.3, -2.05, 33.5], [-9.91, -0.48, 31.49], [-11.7, -1.65, 29.37], [-10.64, -1.36, 26.07], [-6.65, 4.14, 41.01], [-13.45, 0.15, 39.23], [-6.65, 4.14, 37.3], [-13.45, 0.16, 35.36], [-6.65, 4.14, 33.5], [-13.63, 0.05, 31.35], [-7.14, 4.29, 29.76], [-8.09, -4.72, 27.06], [-4.35, -0.29, 41.01], [-2.09, 1.04, 39.23], [-4.35, -0.28, 37.3], [-2.09, 1.05, 35.36], [-4.36, -0.28, 33.5], [-2.12, 1.32, 31.45], [-4.43, -0.38, 29.94], [-2.78, 0.14, 27.28], [-7.76, 0.6, 41.01], [-5.5, 1.92, 39.23], [-7.76, 0.6, 37.3], [-5.5, 1.93, 35.36], [-7.77, 0.6, 33.5], [-5.55, 1.87, 31.71], [-7.27, 0.35, 29.83], [-5.41, 2.52, 28.21], [-11.18, 1.48, 41.01], [-8.92, 2.81, 39.23], [-11.18, 1.49, 37.3], [-8.92, 2.82, 35.36], [-11.18, 1.49, 33.5], [-8.85, 2.82, 31.66], [-11.66, 1.17, 29.2], [-8.99, 1.88, 28.09], [-8.88, -2.94, 41.01], [-6.62, -1.62, 39.23], [-8.88, -2.94, 37.3], [-6.62, -1.61, 35.36], [-8.89, -2.94, 33.5], [-6.66, -2.01, 31.43], [-9.11, -2.73, 29.5], [-6.43, -1.1, 27.25]], "relaxed_positions_A": [[-7.21, 3.11, 6.99], [-8.87, 0.85, 7.26], [-5.82, 4.48, 7.57], [-8.3, 2.27, 7.95], [-3.86, -2.05, 8.53], [-1.26, -0.16, 8.94], [-7.61, 2.03, 9.61], [-6.64, 0.67, 10.26], [-9.11, 3.04, 10.75], [-5.25, 1.28, 11.04], [-2.66, -0.41, 11.19], [-5.66, 3.85, 12.03], [-7.93, 2.14, 12.28], [-9.0, 0.38, 12.49], [-6.58, 2.86, 13.05], [-5.53, 1.56, 13.74], [-7.08, 3.76, 14.32], [-3.75, -0.05, 14.5], [-9.76, 1.02, 15.3], [-2.58, -1.07, 15.81], [-8.97, 2.35, 15.98], [-6.27, 0.57, 16.23], [-3.9, -0.06, 17.07], [-6.9, 3.48, 17.32], [-7.59, 1.58, 17.49], [-6.12, 4.8, 18.0], [-6.41, 0.57, 18.8], [-8.8, 2.06, 18.97], [-4.64, -1.04, 19.55], [-9.3, 2.97, 20.25], [-6.09, 0.13, 20.81], [-8.04, 3.8, 21.2], [-5.38, 1.97, 21.26], [-7.45, 0.66, 22.68], [-5.64, 4.53, 22.54], [-6.8, 2.72, 22.53], [-3.34, -0.44, 23.01], [-8.32, 3.36, 23.79], [-9.7, 0.45, 24.77], [-5.94, 2.28, 24.4], [-7.11, 3.19, 25.5], [-5.93, 0.26, 23.9], [-0.91, -0.47, 25.89], [-8.96, 3.25, 26.24], [-11.35, -2.2, 6.99], [-3.95, 0.85, 7.26], [-9.95, -0.83, 7.57], [-3.37, 2.27, 7.95], [-4.64, 3.26, 8.53], [-11.11, -0.16, 8.94], [-2.68, 2.03, 9.61], [-1.72, 0.67, 10.26], [-4.19, 3.04, 10.75], [-9.39, -4.02, 11.04], [-12.51, -0.41, 11.19], [-9.8, -1.46, 12.03], [-3.01, 2.14, 12.28], [-4.08, 0.38, 12.49], [-10.72, -2.45, 13.05], [-9.67, -3.75, 13.74], [-11.22, -1.55, 14.32], [-13.6, -0.05, 14.5], [-4.84, 1.02, 15.3], [-12.42, -1.07, 15.81], [-4.05, 2.35, 15.98], [-1.34, 0.57, 16.23], [-13.75, -0.06, 17.07], [-11.04, -1.83, 17.32], [-2.67, 1.58, 17.49], [-10.26, -0.51, 18.0], [-1.49, 0.57, 18.8], [-3.87, 2.06, 18.97], [-5.42, 4.26, 19.55], [-4.37, 2.97, 20.25], [-1.17, 0.13, 20.81], [-12.08, -1.69, 21.07], [-9.45, -3.36, 21.24], [-2.14, 0.83, 22.66], [-9.79, -0.68, 22.18], [-10.84, -2.38, 22.48], [-13.25, -0.23, 23.26], [-12.35, -1.57, 23.94], [-4.01, 0.51, 24.33], [-2.37, 1.8, 25.8], [-4.28, 2.13, 25.41], [-10.13, -4.3, 24.43], [-13.02, -1.55, 26.62], [-4.9, 0.76, 26.73], [-6.43, -2.2, 6.99], [-8.09, -4.46, 7.26], [-5.03, -0.83, 7.57], [-7.51, -3.04, 7.95], [-8.78, -2.05, 8.53], [-6.18, -0.16, 8.94], [-6.82, -3.28, 9.61], [-11.57, 0.67, 10.26], [-8.32, -2.27, 10.75], [-10.18, 1.28, 11.04], [-7.59, -0.41, 11.19], [-4.88, -1.46, 12.03], [-7.15, -3.16, 12.28], [-13.93, 0.38, 12.49], [-5.8, -2.45, 13.05], [-10.45, 1.56, 13.74], [-6.29, -1.55, 14.32], [-8.68, -0.05, 14.5], [-8.97, -4.29, 15.3], [-7.5, -1.07, 15.81], [-8.19, -2.96, 15.98], [-11.19, 0.57, 16.23], [-8.82, -0.06, 17.07], [-6.12, -1.83, 17.32], [-6.81, -3.73, 17.49], [-5.33, -0.51, 18.0], [-11.34, 0.57, 18.8], [-8.01, -3.25, 18.97], [-9.56, -1.04, 19.55], [-8.51, -2.34, 20.25], [-11.01, 0.13, 20.81], [-7.14, -1.64, 21.02], [-10.19, 1.93, 21.26], [-12.41, 0.77, 22.17], [-4.94, -0.74, 22.3], [-5.98, -2.61, 22.22], [-8.7, -0.39, 23.5], [-9.57, -2.34, 24.12], [-8.04, -4.42, 24.57], [-6.01, -2.57, 24.17], [-7.73, -2.29, 24.71], [-9.89, 2.38, 24.7], [-7.2, -0.52, 25.16], [-8.34, -2.37, 26.48], [-12.32, -1.96, 40.79], [-10.06, -0.63, 39.0], [-12.32, -1.95, 37.07], [-10.06, -0.62, 35.13], [-12.32, -1.95, 33.28], [-9.99, -0.49, 31.4], [-11.76, -1.53, 29.32], [-10.67, -1.37, 26.03], [-6.67, 4.24, 40.79], [-13.47, 0.25, 39.0], [-6.67, 4.24, 37.07], [-13.47, 0.26, 35.13], [-6.68, 4.24, 33.28], [-13.63, 0.15, 31.25], [-7.09, 4.23, 29.79], [-8.04, -4.7, 27.06], [-4.38, -0.19, 40.79], [-2.12, 1.14, 39.0], [-4.38, -0.18, 37.07], [-2.12, 1.15, 35.13], [-4.38, -0.18, 33.28], [-2.11, 1.4, 31.26], [-4.45, -0.22, 29.9], [-2.76, 0.08, 27.3], [-7.79, 0.7, 40.79], [-5.53, 2.02, 39.0], [-7.79, 0.7, 37.07], [-5.53, 2.03, 35.13], [-7.79, 0.7, 33.28], [-5.47, 2.01, 31.62], [-7.31, 0.58, 29.87], [-5.37, 2.52, 28.11], [-11.2, 1.58, 40.79], [-8.94, 2.91, 39.0], [-11.2, 1.59, 37.07], [-8.94, 2.91, 35.13], [-11.21, 1.59, 33.28], [-8.94, 2.92, 31.56], [-11.75, 1.33, 29.2], [-9.09, 1.98, 28.07], [-8.91, -2.84, 40.79], [-6.65, -1.52, 39.0], [-8.91, -2.84, 37.07], [-6.65, -1.51, 35.13], [-8.91, -2.84, 33.28], [-6.68, -1.82, 31.36], [-9.03, -2.62, 29.41], [-6.52, -0.92, 27.34]], "largest_force_eV_per_A": 0.072}, "notes_on_the_results": {"warnings": ["The Fermi level has reached r²SCAN's own conduction band, whose carriers hold it back, so the barriers are less sure. The edges are read just behind the relaxed atoms.", "The joined cell has rearranged, moving an atom of O in Mg₂V₂O₇ by 2.4 Å and an atom of Nd in NdZn by 1.9 Å, and another search could end elsewhere.", "The crystals have begun to react or mix, and the values include that. These atoms have lost at least half of their shortest bonds to their own crystal, and are bonded to the other: 1 O of Mg₂V₂O₇ (from V to Nd) and 1 Nd of NdZn (from Zn to O)."]}, "run_times": ["structure search with the learned potential PET-MAD and D3 (180 atoms): 824 s on 16 vCPUs (AMD EPYC).", "r²SCAN+rVV10 potentials and edges of a bulk crystal in our DFT code (22 atoms): 8 s on 16 vCPUs (AMD EPYC).", "HSE06 band edges of a bulk crystal in our DFT code (22 atoms): 21 s on 16 vCPUs (Intel Xeon).", "r²SCAN+rVV10 relaxation of a slab in our DFT code, 2 runs (132 to 180 atoms): 102 to 557 s each on 16 vCPUs (AMD EPYC, Intel Xeon).", "r²SCAN+rVV10 single point of a slab in our DFT code, 2 runs (132 to 180 atoms): 178 to 436 s each on 16 vCPUs (AMD EPYC).", "r²SCAN+rVV10 relaxation of a slab in our DFT code (48 atoms): 145 s on 16 vCPUs (AMD EPYC).", "r²SCAN+rVV10 single point of a slab in our DFT code (48 atoms): 159 s on 16 vCPUs (AMD EPYC)."]}